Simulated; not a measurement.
{"material": "R-3c Ba₃W₂O₉(01-12) on C2/c Al₂Ge₂O₇(100)", "family": "junctions of semiconductors and insulators", "design": {"substrate": "Al2Ge2O7", "film": "Ba3W2O9", "fit": 1}, "method": "One abrupt interface between two stoichiometric slabs in vacuum, at 0 K, with the film strained to the substrate. Indices are on the axes of each space group's standard setting. Each crystal was relaxed beforehand in r²SCAN+rVV10 in VASP. The learned potential PET-MAD ranked its faces and endings, and with D3 chose the arrangement, and but for magnetic metals and some other magnets set the film's thinning and inner displacements and each slab's far face, which DFT holds as they are. r²SCAN+rVV10 in our DFT code (PAW, 480 eV, dipole correction) relaxed up to 6 Å on each side of the interface, and the same atoms of each slab alone, for up to three pairs of endings. The values are those of the pair with the highest work of separation less the cost of its two cuts, which is the potential's less what the bare slabs gain in DFT. Band edges are those of the unstrained bulk crystals in HSE06, plus any spin–orbit shift from r²SCAN in VASP, lined up by the atoms' potentials in each slab's middle, and followed to the interface along any field there.", "check_against_measurements": {"summary": "The valence offsets were compared with published measurements on 103 pairs, whatever face was measured, and the conduction offsets on 40, many of them derived from measured gaps. They were 0.91 and 0.93 eV off (root mean square). Half of the valence offsets were within 0.38 eV, but 19 missed by over 1 eV, and the worst by 3.9 eV. Sorted afterwards, those with a face that is said to be made neutral by a partly filled plane, or with a warning of a field, did no better than predicting no change, and those with a gap of over 6 eV were about 1.2 eV off. The work and the dipole are unchecked. About a fifth of the library was added after this comparison: most of its magnets, ordered alloys and semimetals, every crystal of over 24 atoms, and those with Pr, Nd or a noble gas.", "properties": {"valence offset": {"bar": "missed, with a mean error in a change of 0.92 eV, against a bar of 0.35 and 1.76 for predicting no change", "least_change_taken_as_resolved": "0.95 eV"}, "conduction offset": {"bar": "missed, with a mean error in a change of 0.70 eV, against a bar of 0.35 and 1.42 for predicting no change", "least_change_taken_as_resolved": "0.95 eV"}}}, "warnings": ["Only those faces of Ba₃W₂O₉ that have small cells were tried, so it may have one of lower energy.", "Nothing tests how far the two crystals would react in time, or whether this interface could be grown. Other faces, endings or oxygen contents can give very different values."], "caution": "Some of these results are doubtful; see the notes after them.", "substrate": {"formula": "Al2Ge2O7", "space_group": "C2/c", "lattice_lengths_A": [7.105, 7.725, 9.703], "face": "(100)", "cells_in_the_ending": 1, "outer_planes_before_relaxing": "O₄, Ge₂ at 0.3 Å, Al₂ at 0.8 Å, O₂ at 1.3 Å (the cut goes through a plane of Ge₄O₄, and leaves it partly filled, with Ge₂)", "on_the_relaxed_bare_face": "each element's outermost atom lies at a depth of 0.0 Å for O, 0.8 Å for Ge and 0.9 Å for Al", "hse06_gap_eV": 5.66, "r2scan_rvv10_gap_without_spin_orbit_coupling_eV": 4.42, "spin_orbit_coupling_included": true, "bare_ionisation_energy_eV": 9.52, "bare_electron_affinity_eV": 3.86}, "film": {"formula": "Ba3W2O9", "space_group": "R-3c", "lattice_lengths_A": [10.1, 10.1, 13.839], "face": "(01-12)", "cells_in_the_ending": 1, "outer_planes_before_relaxing": "O₂, Ba₂O₂ at 0.9 Å, W₂O₂ at 1.6 Å, O₂ at 1.8 Å (the cut goes through a plane of O₄, and leaves it partly filled, with O₂)", "on_the_relaxed_bare_face": "each element's outermost atom lies at a depth of 0.0 Å for O, 1.0 Å for Ba and 1.4 Å for W", "note": "The lattice lengths are the unstrained crystal's, and the bare levels the strained film's.", "hse06_gap_eV": 4.92, "r2scan_rvv10_gap_without_spin_orbit_coupling_eV": 3.89, "spin_orbit_coupling_included": true, "bare_ionisation_energy_eV": 6.96, "bare_electron_affinity_eV": 2.04}, "fit": "1 cell of Ba₃W₂O₉(01-12) on 1 of Al₂Ge₂O₇(100), with [01-1-1] along [010], in 75.0 Å² and 244 atoms; the film is strained by +3.9% and −3.9% in the plane and −0.1% along its normal", "values": {"valence_offset_eV": 0.2, "conduction_offset_eV": -0.53, "work_of_separation_J_per_m2": 0.47, "shortest_distance_across_A": 1.79, "interface_dipole_eV": -2.35, "alignment": "straddling (type I), with the lower conduction edge in Ba₃W₂O₉ and the higher valence edge in Ba₃W₂O₉"}, "standard_errors": {}, "definitions": {"valence_offset_eV": "The film's valence edge less the substrate's.", "conduction_offset_eV": "The film's conduction edge less the substrate's.", "work_of_separation_J_per_m2": "The energy to part the interface into two relaxed slabs, with the film still strained.", "shortest_distance_across_A": "The shortest distance between an atom of the substrate and one of the film.", "interface_dipole_eV": "How far joining raises the film's levels against the substrate's, from where a common vacuum level puts them."}, "search": ["the learned potential PET-MAD, with D3's dispersion, relaxed 32 placings, and has a work of separation of 0.50 J/m² for this one", "Al₂Ge₂O₇ ends, before relaxing and in one cell of its face, in O₄, Ge₂ at 0.3 Å, Al₂ at 0.8 Å, O₂ at 1.3 Å (the cut goes through a plane of Ge₄O₄, and leaves it partly filled, with Ge₂)", "Ba₃W₂O₉ ends, before relaxing and in one cell of its face, in O₂, Ba₂O₂ at 0.9 Å, W₂O₂ at 1.6 Å, O₂ at 1.8 Å (the cut goes through a plane of O₄, and leaves it partly filled, with O₂)"], "other_endings": [], "bonding": "shortest distance across 1.79 Å (O–Ge, the film's atom first); contacts within 1.17 times their covalent radii and 0.7 Å of both atoms' shortest: O–Ge 1.3 per nm² at 1.79 Å, O–Al 1.3 per nm² at 2.01 Å, Ba–O 5.3 per nm² at 2.60–3.11 Å, Ba–Al 1.3 per nm² at 3.44 Å", "structure": {"cell_A": [[7.725, 0.0, 0.0], [0.0, 9.703, 0.0], [0.0, 0.0, 57.6]], "symbols": "O O O O Ge Ge Al Al O O O O O O Al Al O O O O Ge Ge Ge Ge O O O O Al Al O O O O O O Al Al O O O O Ge Ge Ge Ge O O O O Al Al O O O O O O Al Al O O O O Ge Ge Ge Ge O O O O Al Al O O O O O O Al Al O O O O Ge Ge Ge Ge O O O O Al Al O O O O O O Al Al O O O O Ge Ge Ge Ge O O O O Al Al O O O O O O Al Al Ge Ge O O O O O O Ba Ba O O W W O O O O Ba Ba O O O O O O W W O O Ba Ba O O O O Ba Ba O O W W O O O O Ba Ba O O O O O O W W O O Ba Ba O O O O Ba Ba O O W W O O O O Ba Ba O O O O O O W W O O Ba Ba O O O O Ba Ba O O W W O O O O Ba Ba O O O O O O W W O O Ba Ba O O", "substrate_atoms": 132, "positions_from_the_learned_potential_A": [[2.18, 5.78, 7.26], [5.54, 0.93, 7.26], [3.32, 2.94, 7.18], [4.4, 7.79, 7.18], [2.69, 4.3, 7.99], [5.03, 9.15, 7.99], [3.43, 6.71, 8.07], [4.3, 1.86, 8.07], [3.52, 0.3, 8.66], [4.2, 5.15, 8.67], [1.55, 3.77, 9.22], [6.17, 8.63, 9.22], [4.47, 2.22, 9.85], [3.25, 7.07, 9.85], [4.44, 5.52, 10.42], [3.29, 0.67, 10.42], [5.97, 4.43, 10.64], [1.76, 9.28, 10.64], [7.19, 1.77, 10.6], [0.53, 6.63, 10.6], [5.76, 8.46, 10.91], [1.96, 3.61, 10.91], [5.79, 2.7, 10.93], [1.93, 7.55, 10.93], [4.44, 9.45, 11.35], [3.29, 4.6, 11.35], [5.6, 6.72, 11.18], [2.13, 1.86, 11.18], [7.13, 5.58, 11.42], [0.59, 0.73, 11.42], [7.12, 9.03, 11.89], [0.61, 4.17, 11.89], [5.17, 2.53, 12.55], [2.56, 7.38, 12.55], [0.63, 0.86, 13.23], [7.1, 5.71, 13.23], [0.59, 4.33, 13.71], [7.13, 9.18, 13.71], [2.11, 3.19, 13.95], [5.62, 8.04, 13.95], [3.34, 0.56, 13.96], [4.39, 5.41, 13.96], [1.94, 7.21, 14.18], [5.78, 2.36, 14.18], [1.92, 1.46, 14.28], [5.8, 6.31, 14.28], [0.53, 8.11, 14.5], [7.2, 3.26, 14.5], [1.76, 5.48, 14.51], [5.97, 0.63, 14.51], [3.27, 4.34, 14.75], [4.45, 9.19, 14.75], [3.23, 7.82, 15.22], [4.49, 2.96, 15.22], [1.28, 1.29, 15.89], [6.44, 6.14, 15.89], [4.49, 9.32, 16.56], [3.23, 4.47, 16.56], [4.45, 3.09, 17.04], [3.27, 7.94, 17.04], [5.97, 1.95, 17.28], [1.76, 6.8, 17.28], [7.2, 9.02, 17.28], [0.53, 4.17, 17.28], [5.8, 5.97, 17.51], [1.92, 1.12, 17.51], [5.78, 0.22, 17.61], [1.94, 5.07, 17.61], [4.39, 6.88, 17.83], [3.34, 2.02, 17.83], [5.62, 4.24, 17.84], [2.11, 9.09, 17.84], [7.13, 3.1, 18.08], [0.59, 7.95, 18.08], [7.1, 6.58, 18.55], [0.63, 1.73, 18.55], [5.15, 0.05, 19.22], [2.58, 4.9, 19.22], [0.63, 8.08, 19.89], [7.1, 3.23, 19.89], [0.59, 1.85, 20.37], [7.13, 6.7, 20.37], [2.11, 0.71, 20.61], [5.62, 5.56, 20.61], [3.34, 7.78, 20.61], [4.39, 2.93, 20.61], [1.94, 4.74, 20.84], [5.78, 9.59, 20.84], [1.92, 8.68, 20.94], [5.8, 3.83, 20.94], [0.53, 5.64, 21.16], [7.2, 0.78, 21.16], [1.76, 3.0, 21.17], [5.97, 7.86, 21.17], [3.27, 1.86, 21.41], [4.45, 6.72, 21.41], [3.24, 5.33, 21.87], [4.48, 0.46, 21.88], [1.29, 8.6, 22.57], [6.46, 3.63, 22.53], [4.49, 6.85, 23.25], [3.21, 1.95, 23.22], [4.42, 0.53, 23.7], [3.29, 5.48, 23.68], [5.92, 9.12, 24.02], [1.8, 4.28, 23.93], [7.17, 6.45, 23.72], [0.58, 1.59, 24.22], [5.77, 3.44, 24.11], [1.82, 8.4, 24.24], [5.84, 7.38, 24.27], [1.98, 2.55, 24.31], [4.42, 4.42, 24.47], [3.26, 9.27, 24.57], [5.58, 1.73, 24.42], [2.08, 6.63, 24.37], [7.02, 0.6, 24.93], [0.62, 5.49, 24.54], [7.13, 3.94, 25.1], [0.51, 8.84, 25.36], [5.59, 7.05, 26.0], [2.76, 2.56, 25.91], [0.56, 5.67, 26.33], [6.73, 0.73, 26.67], [0.2, 9.33, 27.29], [7.55, 4.11, 26.79], [2.06, 2.05, 27.4], [6.83, 6.49, 27.12], [0.58, 2.91, 27.72], [7.66, 7.71, 27.93], [1.82, 0.34, 27.57], [6.39, 4.92, 27.84], [5.69, 7.18, 50.42], [1.83, 4.36, 50.42], [7.01, 4.92, 49.47], [3.15, 6.62, 49.47], [6.82, 0.13, 49.6], [2.96, 1.71, 49.6], [6.28, 8.22, 49.08], [2.42, 3.31, 49.08], [0.21, 7.42, 48.8], [4.07, 4.12, 48.8], [4.42, 8.88, 48.64], [0.56, 2.66, 48.64], [5.33, 1.69, 47.85], [1.47, 0.14, 47.85], [5.42, 6.71, 47.78], [1.55, 4.83, 47.78], [2.55, 2.61, 47.06], [6.41, 8.92, 47.06], [6.76, 4.13, 46.97], [2.9, 7.41, 46.97], [0.66, 3.35, 46.68], [4.52, 8.19, 46.68], [0.15, 1.71, 46.11], [4.01, 0.13, 46.1], [7.7, 6.62, 46.04], [3.84, 4.92, 46.03], [1.26, 4.12, 45.16], [5.13, 7.42, 45.16], [5.14, 2.57, 45.05], [1.28, 8.97, 45.05], [6.4, 0.08, 44.23], [2.54, 1.75, 44.23], [6.28, 4.96, 44.15], [2.42, 6.58, 44.16], [5.77, 3.35, 43.53], [1.91, 8.19, 43.54], [7.38, 2.55, 43.25], [3.51, 8.99, 43.25], [3.84, 4.09, 43.21], [7.7, 7.44, 43.21], [4.83, 6.58, 42.4], [0.97, 4.95, 42.41], [4.83, 1.89, 42.41], [0.97, 9.64, 42.4], [1.96, 7.44, 41.6], [5.82, 4.09, 41.6], [6.16, 8.99, 41.56], [2.29, 2.55, 41.56], [0.03, 8.19, 41.28], [3.89, 3.35, 41.28], [7.24, 6.57, 40.66], [3.39, 4.96, 40.65], [7.13, 1.75, 40.58], [3.26, 0.08, 40.58], [0.66, 8.97, 39.76], [4.52, 2.57, 39.76], [4.54, 7.42, 39.63], [0.68, 4.12, 39.63], [5.8, 4.93, 38.81], [1.94, 6.6, 38.81], [5.68, 0.11, 38.73], [1.83, 1.73, 38.74], [5.18, 8.2, 38.11], [1.31, 3.33, 38.12], [6.78, 7.4, 37.83], [2.91, 4.14, 37.83], [3.24, 8.94, 37.79], [7.11, 2.59, 37.79], [4.24, 1.73, 36.98], [0.37, 0.1, 36.99], [4.24, 6.75, 36.99], [0.37, 4.79, 36.98], [1.37, 2.59, 36.18], [5.22, 8.94, 36.18], [5.56, 4.14, 36.14], [1.69, 7.4, 36.14], [7.16, 3.33, 35.86], [3.29, 8.2, 35.86], [6.65, 1.72, 35.24], [2.79, 0.11, 35.23], [6.53, 6.6, 35.16], [2.67, 4.93, 35.16], [0.05, 4.12, 34.35], [3.92, 7.36, 34.37], [3.95, 2.64, 34.08], [0.07, 8.93, 34.35], [5.28, 0.15, 33.43], [1.3, 1.87, 33.3], [5.09, 5.0, 33.09], [1.05, 6.52, 33.27], [4.59, 3.33, 32.53], [0.68, 8.23, 32.8], [6.18, 2.58, 32.28], [2.35, 8.92, 32.59], [2.61, 4.26, 32.2], [6.44, 7.65, 32.33], [3.76, 6.68, 31.61], [7.4, 5.21, 31.27], [3.5, 2.0, 31.53], [7.61, 0.09, 31.82], [0.72, 7.66, 30.8], [4.58, 4.07, 30.57], [5.09, 9.43, 30.7], [1.08, 2.74, 30.57], [6.66, 8.54, 30.41], [2.65, 3.61, 30.36], [5.88, 7.03, 29.85], [2.12, 5.17, 29.75], [5.89, 2.14, 29.02], [2.27, 0.09, 30.13], [7.37, 0.04, 29.19], [3.15, 2.5, 28.74]], "relaxed_positions_A": [[2.18, 5.78, 7.26], [5.54, 0.93, 7.26], [3.32, 2.94, 7.18], [4.4, 7.79, 7.18], [2.69, 4.3, 7.99], [5.03, 9.15, 7.99], [3.43, 6.71, 8.07], [4.3, 1.86, 8.07], [3.52, 0.3, 8.66], [4.2, 5.15, 8.67], [1.55, 3.77, 9.22], [6.17, 8.63, 9.22], [4.47, 2.22, 9.85], [3.25, 7.07, 9.85], [4.44, 5.52, 10.42], [3.29, 0.67, 10.42], [5.97, 4.43, 10.64], [1.76, 9.28, 10.64], [7.19, 1.77, 10.6], [0.53, 6.63, 10.6], [5.76, 8.46, 10.91], [1.96, 3.61, 10.91], [5.79, 2.7, 10.93], [1.93, 7.55, 10.93], [4.44, 9.45, 11.35], [3.29, 4.6, 11.35], [5.6, 6.72, 11.18], [2.13, 1.86, 11.18], [7.13, 5.58, 11.42], [0.59, 0.73, 11.42], [7.12, 9.03, 11.89], [0.61, 4.17, 11.89], [5.17, 2.53, 12.55], [2.56, 7.38, 12.55], [0.63, 0.86, 13.23], [7.1, 5.71, 13.23], [0.59, 4.33, 13.71], [7.13, 9.18, 13.71], [2.11, 3.19, 13.95], [5.62, 8.04, 13.95], [3.34, 0.56, 13.96], [4.39, 5.41, 13.96], [1.94, 7.21, 14.18], [5.78, 2.36, 14.18], [1.92, 1.46, 14.28], [5.8, 6.31, 14.28], [0.53, 8.11, 14.5], [7.2, 3.26, 14.5], [1.76, 5.48, 14.51], [5.97, 0.63, 14.51], [3.27, 4.34, 14.75], [4.45, 9.19, 14.75], [3.23, 7.82, 15.22], [4.49, 2.96, 15.22], [1.28, 1.29, 15.89], [6.44, 6.14, 15.89], [4.49, 9.32, 16.56], [3.23, 4.47, 16.56], [4.45, 3.09, 17.04], [3.27, 7.94, 17.04], [5.97, 1.95, 17.28], [1.76, 6.8, 17.28], [7.2, 9.02, 17.28], [0.53, 4.17, 17.28], [5.8, 5.97, 17.51], [1.92, 1.12, 17.51], [5.78, 0.22, 17.61], [1.94, 5.07, 17.61], [4.39, 6.88, 17.83], [3.34, 2.02, 17.83], [5.62, 4.24, 17.84], [2.11, 9.09, 17.84], [7.13, 3.1, 18.08], [0.59, 7.95, 18.08], [7.1, 6.58, 18.55], [0.63, 1.73, 18.55], [5.15, 0.05, 19.22], [2.58, 4.9, 19.22], [0.63, 8.08, 19.89], [7.1, 3.23, 19.89], [0.59, 1.85, 20.37], [7.13, 6.7, 20.37], [2.11, 0.71, 20.61], [5.62, 5.56, 20.61], [3.34, 7.78, 20.61], [4.39, 2.93, 20.61], [1.94, 4.74, 20.84], [5.78, 9.59, 20.84], [1.92, 8.68, 20.94], [5.8, 3.83, 20.94], [0.53, 5.64, 21.16], [7.2, 0.78, 21.16], [1.76, 3.0, 21.17], [5.97, 7.86, 21.17], [3.27, 1.86, 21.41], [4.45, 6.72, 21.41], [3.25, 5.33, 21.87], [4.48, 0.46, 21.88], [1.3, 8.59, 22.57], [6.46, 3.62, 22.53], [4.49, 6.86, 23.25], [3.2, 1.95, 23.22], [4.41, 0.54, 23.7], [3.28, 5.49, 23.68], [5.92, 9.13, 24.01], [1.78, 4.29, 23.9], [7.16, 6.46, 23.72], [0.56, 1.58, 24.15], [5.76, 3.44, 24.11], [1.82, 8.41, 24.24], [5.84, 7.39, 24.26], [1.94, 2.56, 24.28], [4.42, 4.43, 24.47], [3.26, 9.27, 24.57], [5.55, 1.74, 24.44], [2.08, 6.64, 24.38], [7.02, 0.6, 24.93], [0.61, 5.5, 24.54], [7.13, 3.94, 25.11], [0.51, 8.85, 25.36], [5.59, 7.07, 25.99], [2.7, 2.59, 25.88], [0.55, 5.68, 26.33], [6.76, 0.77, 26.66], [0.21, 9.35, 27.28], [7.54, 4.13, 26.8], [2.06, 2.08, 27.4], [6.82, 6.5, 27.11], [0.58, 2.94, 27.75], [7.65, 7.73, 27.92], [1.83, 0.37, 27.56], [6.36, 4.94, 27.83], [5.71, 7.2, 50.4], [1.85, 4.39, 50.4], [7.03, 4.94, 49.45], [3.17, 6.64, 49.45], [6.84, 0.15, 49.58], [2.98, 1.73, 49.58], [6.3, 8.25, 49.05], [2.44, 3.34, 49.05], [0.23, 7.44, 48.78], [4.09, 4.15, 48.78], [4.44, 8.9, 48.61], [0.58, 2.68, 48.62], [5.35, 1.71, 47.82], [1.49, 0.17, 47.83], [5.44, 6.73, 47.76], [1.57, 4.85, 47.76], [2.57, 2.63, 47.04], [6.43, 8.95, 47.04], [6.78, 4.15, 46.94], [2.92, 7.43, 46.95], [0.68, 3.37, 46.66], [4.54, 8.21, 46.66], [0.17, 1.73, 46.08], [4.04, 0.15, 46.08], [7.72, 6.64, 46.01], [3.86, 4.94, 46.01], [1.28, 4.14, 45.13], [5.15, 7.44, 45.13], [5.16, 2.59, 45.03], [1.3, 8.99, 45.02], [6.42, 0.1, 44.21], [2.56, 1.77, 44.2], [6.3, 4.98, 44.13], [2.45, 6.6, 44.13], [5.79, 3.37, 43.51], [1.93, 8.21, 43.51], [7.4, 2.57, 43.22], [3.53, 9.01, 43.23], [3.86, 4.11, 43.18], [7.73, 7.47, 43.19], [4.86, 6.6, 42.38], [0.99, 4.98, 42.38], [4.86, 1.92, 42.38], [0.99, 9.66, 42.38], [1.98, 7.46, 41.57], [5.84, 4.11, 41.58], [6.18, 9.01, 41.54], [2.31, 2.57, 41.54], [0.05, 8.21, 41.25], [3.91, 3.37, 41.25], [7.27, 6.6, 40.63], [3.41, 4.98, 40.63], [7.15, 1.77, 40.56], [3.28, 0.1, 40.55], [0.68, 8.99, 39.74], [4.54, 2.59, 39.74], [4.57, 7.44, 39.61], [0.7, 4.14, 39.6], [5.83, 4.95, 38.79], [1.96, 6.63, 38.78], [5.7, 0.13, 38.71], [1.85, 1.75, 38.71], [5.2, 8.22, 38.09], [1.34, 3.36, 38.09], [6.8, 7.42, 37.8], [2.93, 4.16, 37.81], [3.27, 8.96, 37.76], [7.13, 2.61, 37.77], [4.26, 1.75, 36.96], [0.39, 0.12, 36.96], [4.26, 6.77, 36.96], [0.39, 4.81, 36.96], [1.39, 2.61, 36.15], [5.25, 8.97, 36.16], [5.58, 4.16, 36.12], [1.71, 7.42, 36.12], [7.18, 3.36, 35.83], [3.32, 8.22, 35.83], [6.67, 1.75, 35.21], [2.81, 0.13, 35.21], [6.55, 6.63, 35.14], [2.69, 4.95, 35.13], [0.07, 4.14, 34.32], [3.94, 7.39, 34.34], [3.97, 2.65, 34.08], [0.11, 8.96, 34.34], [5.29, 0.16, 33.41], [1.32, 1.87, 33.31], [5.09, 5.01, 33.07], [1.09, 6.54, 33.27], [4.61, 3.33, 32.53], [0.73, 8.25, 32.79], [6.21, 2.59, 32.28], [2.39, 8.95, 32.58], [2.62, 4.26, 32.19], [6.48, 7.64, 32.33], [3.8, 6.7, 31.58], [7.44, 5.2, 31.34], [3.55, 2.0, 31.51], [7.64, 0.08, 31.8], [0.77, 7.66, 30.8], [4.58, 4.09, 30.57], [5.14, 9.41, 30.68], [1.1, 2.73, 30.58], [6.71, 8.51, 30.39], [2.65, 3.63, 30.35], [5.93, 7.0, 29.86], [2.1, 5.16, 29.71], [5.96, 2.14, 29.12], [2.33, 0.1, 30.1], [7.41, 0.04, 29.19], [3.17, 2.52, 28.73]], "largest_force_eV_per_A": 0.03}, "notes_on_the_results": {"warnings": ["Al₂Ge₂O₇'s bare levels, and so the dipole, are those of its partly filled plane, and may be far from a real surface's. So may the line-up, where the crystals hardly bond.", "Ba₃W₂O₉'s bare levels, and so the dipole, are those of its partly filled plane, and may be far from a real surface's. So may the line-up, where the crystals hardly bond.", "The joined cell has rearranged, moving an atom of Ge in Al₂Ge₂O₇ by 1.3 Å, and another search could end elsewhere."]}, "run_times": ["structure search with the learned potential PET-MAD and D3 (244 atoms): 1,024 s on 16 vCPUs (AMD EPYC).", "r²SCAN+rVV10 potentials and edges of a bulk crystal in our DFT code, 2 runs (22 to 28 atoms): 6 to 11 s each on 16 vCPUs (AMD EPYC, Intel Xeon).", "HSE06 band edges of a bulk crystal in our DFT code, 2 runs (22 to 28 atoms): 9 to 12 s each on 60 vCPUs (AMD EPYC).", "r²SCAN+rVV10 relaxation of a slab in our DFT code, 3 runs (112 to 244 atoms): 100 to 1,431 s each on 16 vCPUs (Intel Xeon).", "r²SCAN+rVV10 single point of a slab in our DFT code, 3 runs (112 to 244 atoms): 77 to 606 s each on 16 vCPUs (Intel Xeon)."]}